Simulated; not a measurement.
{"formula": "CmCu2P2", "space_group": "P-3m1", "property": "orbital make-up of the electronic states", "method": {"name": "r²SCAN, with Löwdin's projections of the states", "program": "our DFT code", "known_error": "In our tests on 61 crystals, our DFT code and VASP agreed within 0.05 eV on a centre and 1 point on a share nine times in ten, but another choice of orbitals often changes a share by 10 to 60% of itself, and typically moves a centre by 0.1 eV, or by 0.3 for an early metal's d and 0.7 for a metal's p."}, "notes": ["Our DFT code projects the states on free atoms' orbitals, made orthogonal by Löwdin's method, and our own script averages over energy, so counts and shares are approximate.", "A shell's centre is the mean energy of the middle 80% of its filled states, over all its element's atoms, and its marks are the means around their 10% and 90% points. Its count includes its share of the bonds, so a formally empty shell has one too.", "Energies are from the Fermi level, and states are counted down to −12 eV, or −17 for Cm 6d and P 3p. A shell may have gaps between its marks, so its centre is a mean and needn't be a level. Weight in a distant band can pull a mark far out, and the centre too.", "In reality the 5f states of Cm are much changed by spin–orbit coupling and by correlation, which are left out, so their figures are only a rough guide.", "Densities of states are of both spins, and are converged to about 5%, except beside narrow peaks and in dips. Those at the Fermi level are averaged over about 0.1 eV, so beside a steep edge they take in its tail.", "The rest of the states lies in shells that aren't named, such as most elements' outer s, or in no orbital, as between the atoms. Most metals' empty p shells aren't projected on, so their neighbours' counts and shares take in part of that weight.", "The d shell of Cm is wide enough to take in part of the neighbours' states, so its weight in the filled states and at the Fermi level can be too high.", "The remaining notes are on the crystal's structure and ground state.", "Nearly all the compounds of Cm from which the hull is built are copies of like elements' compounds, so a missing competing phase is likelier than usual.", "r²SCAN can choose the wrong magnetic order in a metal."], "structure": {"cell": {"a": 3.912, "c": 6.48}, "sites": [["Cm", "1a", 0, 0, 0], ["Cu", "2d", "1/3", "2/3", 0.369], ["P", "2d", "1/3", "2/3", 0.7321]], "relaxed_in": "r²SCAN", "starting_structure": "a guess, made by putting other elements into another crystal's structure, with its cell estimated from like compounds, by learned potentials and a fit to DFT's volumes"}, "values": {"filled_shells": {"Cm 6d": {"electrons_per_atom": 2.4, "centre_eV": null, "lower_mark_eV": null, "upper_mark_eV": -0.5}, "Cm 5f": {"electrons_per_atom": 7.1, "centre_eV": -2.92, "lower_mark_eV": -3.4, "upper_mark_eV": -2.5}, "Cu 3d": {"electrons_per_atom": 9.7, "centre_eV": -3.04, "lower_mark_eV": -4.3, "upper_mark_eV": -1.6}, "P 3p": {"electrons_per_atom": 4.0, "centre_eV": -3.23, "lower_mark_eV": -5.4, "upper_mark_eV": -0.5}}, "states_at_the_fermi_level_per_eV_per_atom": 0.48, "mean_states_per_eV_per_atom_in_ranges_from_the_fermi_level": {"−1.5 to 0 eV": 0.66, "−0.3 to 0 eV": 0.63, "0 to 0.3 eV": 0.37, "0 to 1.5 eV": 0.14}, "shares_at_the_fermi_level_percent": {"P 3p": 47, "Cu 3d": 26, "Cm 6d": 13, "Cm 5f": 8, "the rest": 6}, "states_at_the_fermi_level_per_eV_per_atom_of_its_element": {"Cm 6d": 0.32, "Cm 5f": 0.18, "Cu 3d": 0.31, "P 3p": 0.56}}, "ground_state": {"method": "r²SCAN", "program": "our DFT code", "energy_above_hull_meV_per_atom": 0, "magnetic_order": "ferromagnetic"}, "notes_on_the_results": {"notes": ["Part of Cm 6d lies far down, among the s bands, which pull its lower mark down to −10.2 eV, and can pull its centre too, which comes out at −3.45 eV, so neither is given as a value.", "Within 1.5 eV of the Fermi level the density of states, per eV and atom and averaged over about 0.1 eV, is highest (0.88) at −0.40 eV. Within 1.5 eV of the Fermi level it is lowest (0.041) at +1.05 eV."]}, "run_times": {"this_property": ["Our DFT code, r²SCAN single point with density of states (5 atoms, 726 k-points, 3,610-point k-mesh for the density of states, spin-polarised): 28 s on 16 vCPUs (Intel Xeon)."]}}